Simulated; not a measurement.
{"material": "amorphous Si₇₂Sc₂₈ oxynitride with 28% N", "family": "silicate, aluminate and oxynitride glasses", "design": {"Al": 0, "Mg": 0, "Sr": 0, "La": 0, "Y": 0, "Sc": 28, "Ta": 0, "Ti": 0, "nitrogen": 28}, "nominal_atomic_percent": {"Si": 27.36, "Sc": 10.64, "O": 44.64, "N": 17.36}, "method": "One small cell of this glass, which a learned potential quenched from the melt. r²SCAN in the DFT code relaxed the atoms without spin, in a cell whose volume the potential had set, and HSE06 was run on the result. A gap lies between a cell's highest filled and lowest empty levels at Γ, so tail and defect states count. The formation energy is from the elements' crystals and O₂ and N₂ molecules, with no correction. The quench is many orders of magnitude faster than any real melt's, and the glass has no hydrogen or pores, so a deposited film may be denser or lighter. This composition may crystallise, unmix or lose nitrogen when it is really melted.", "check_against_measurements": "None of these values has been checked against measurements.", "atoms_in_the_cell": {"N": 14, "O": 35, "Sc": 8, "Si": 22}, "shows_crystalline_order": false, "formation_energy_ev_per_atom": -2.494, "r2scan_gap_ev": 3.383, "hse06_gap_ev": 4.503, "relaxation": {"converged": true, "steps": 8, "energy_change_ev": -0.119, "largest_force_left_ev_per_angstrom": 0.047}, "structure_from_the_learned_potential": {"cubic_cell_side_angstrom": 10.038, "positions_angstrom": {"N": [[4.723, 1.329, 5.101], [7.091, 9.184, 8.64], [6.553, 1.817, 7.641], [4.396, 9.095, 7.571], [2.722, 2.622, 3.713], [8.209, 1.646, 9.868], [4.987, 3.972, 3.555], [2.398, 5.436, 4.167], [7.403, 7.4, 3.651], [7.315, 3.502, 1.871], [5.693, 6.004, 1.596], [0.386, 3.112, 4.302], [6.571, 9.519, 5.978], [1.245, 6.59, 6.591]], "O": [[4.779, 6.805, 3.851], [0.722, 6.453, 0.482], [9.332, 7.457, 8.108], [1.698, 3.994, 6.8], [6.195, 7.014, 7.247], [8.377, 4.826, 4.538], [9.631, 9.524, 9.484], [9.098, 5.902, 2.237], [4.317, 5.465, 5.996], [6.614, 4.422, 6.7], [0.139, 1.043, 1.499], [3.596, 2.095, 8.196], [4.533, 1.181, 2.349], [3.326, 7.1, 9.103], [0.003, 6.785, 4.404], [9.55, 4.046, 0.192], [4.723, 3.782, 0.844], [0.104, 8.46, 2.153], [9.821, 8.999, 6.147], [1.799, 8.9, 7.994], [1.875, 1.101, 5.897], [1.226, 0.327, 3.638], [2.506, 8.181, 4.857], [8.677, 0.299, 3.498], [7.146, 3.852, 9.136], [3.581, 9.473, 0.221], [8.289, 7.57, 0.452], [7.345, 2.079, 5.166], [4.722, 5.014, 8.419], [0.851, 1.785, 9.202], [5.668, 0.917, 0.082], [5.489, 8.756, 1.983], [2.196, 4.684, 9.52], [8.992, 3.435, 7.175], [1.474, 4.311, 1.912]], "Sc": [[1.805, 2.198, 7.616], [2.649, 5.478, 7.663], [8.306, 2.897, 3.72], [3.437, 9.725, 5.799], [4.989, 2.87, 9.102], [10.023, 4.6, 5.968], [8.229, 8.961, 4.9], [4.078, 5.677, 0.275]], "Si": [[3.281, 8.704, 8.788], [8.604, 6.222, 3.743], [1.612, 6.857, 4.917], [5.552, 5.547, 7.093], [6.223, 1.165, 5.908], [4.79, 0.011, 1.224], [8.517, 8.407, 9.128], [4.367, 2.226, 3.684], [1.477, 1.722, 4.441], [7.456, 3.322, 7.557], [0.917, 4.813, 0.482], [0.551, 8.057, 7.209], [4.167, 5.369, 4.31], [5.92, 7.279, 2.73], [6.951, 0.806, 9.046], [8.097, 3.31, 0.372], [6.016, 8.669, 7.34], [9.776, 1.0, 9.978], [10.028, 10.005, 2.673], [1.723, 3.974, 3.466], [9.58, 7.157, 1.342], [5.804, 4.324, 2.012]]}}, "structure_relaxed_by_dft": {"cubic_cell_side_angstrom": 10.038, "positions_angstrom": {"N": [[4.721, 1.333, 5.079], [7.09, 9.197, 8.622], [6.523, 1.835, 7.636], [4.351, 9.124, 7.561], [2.723, 2.604, 3.674], [8.224, 1.655, 9.829], [4.998, 3.966, 3.554], [2.437, 5.417, 4.194], [7.437, 7.433, 3.684], [7.313, 3.478, 1.87], [5.722, 6.017, 1.637], [0.396, 3.105, 4.294], [6.531, 9.528, 5.966], [1.283, 6.591, 6.607]], "O": [[4.833, 6.799, 3.906], [0.686, 6.458, 0.489], [9.325, 7.441, 8.111], [1.663, 3.971, 6.786], [6.163, 7.036, 7.251], [8.354, 4.808, 4.524], [9.613, 9.488, 9.533], [9.068, 5.903, 2.236], [4.327, 5.437, 6.021], [6.646, 4.458, 6.717], [0.153, 1.064, 1.473], [3.613, 2.221, 8.148], [4.554, 1.187, 2.34], [3.342, 7.105, 9.112], [0.026, 6.69, 4.425], [9.563, 4.014, 0.213], [4.715, 3.826, 0.863], [0.029, 8.468, 2.161], [9.81, 8.952, 6.131], [1.764, 8.891, 8.041], [1.914, 1.09, 5.871], [1.216, 0.328, 3.622], [2.505, 8.17, 4.807], [8.674, 0.373, 3.465], [7.153, 3.877, 9.144], [3.592, 9.467, 0.23], [8.246, 7.539, 0.437], [7.342, 2.046, 5.154], [4.74, 5.007, 8.436], [0.866, 1.72, 9.141], [5.673, 0.916, 0.073], [5.49, 8.753, 2.006], [2.172, 4.678, 9.53], [8.997, 3.424, 7.177], [1.465, 4.354, 1.937]], "Sc": [[1.82, 2.181, 7.579], [2.637, 5.407, 7.669], [8.31, 2.862, 3.713], [3.453, 9.707, 5.728], [4.98, 2.876, 9.144], [10.005, 4.591, 5.961], [8.222, 9.047, 4.898], [4.147, 5.728, 0.291]], "Si": [[3.257, 8.696, 8.795], [8.604, 6.212, 3.751], [1.633, 6.834, 4.924], [5.555, 5.552, 7.115], [6.199, 1.179, 5.908], [4.801, 0.008, 1.227], [8.504, 8.392, 9.127], [4.366, 2.233, 3.677], [1.485, 1.715, 4.425], [7.46, 3.333, 7.571], [0.909, 4.823, 0.5], [0.552, 8.041, 7.216], [4.196, 5.36, 4.337], [5.954, 7.298, 2.768], [6.954, 0.815, 9.036], [8.089, 3.311, 0.365], [5.979, 8.691, 7.335], [9.789, 0.992, 9.949], [10.018, 10.026, 2.648], [1.739, 3.972, 3.473], [9.535, 7.161, 1.339], [5.822, 4.331, 2.023]]}}, "run_times": ["a learned potential's quench at 7 K/ps in LAMMPS, 4 melts to a run, 4 runs (400 atoms): 3,137 to 3,172 s each on 4 vCPUs (Intel Xeon).", "a learned potential's quench of 6 small cells in LAMMPS (79 atoms): 176 s on 4 vCPUs (Intel Xeon).", "r²SCAN relaxation, 6 runs (79 atoms): 30 to 69 s each on 16 vCPUs (Intel Xeon).", "r²SCAN single point, 6 runs (79 atoms): 5 to 13 s each on 16 vCPUs (AMD EPYC, Intel Xeon).", "HSE06 single point, 6 runs (79 atoms): 11 to 38 s each on 16 vCPUs (AMD EPYC, Intel Xeon)."]}